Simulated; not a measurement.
{"formula": "Ti6PdGe2", "space_group": "P-62m", "property": "magnetic ground state among collinear orders", "method": {"name": "r²SCAN", "program": "dft", "known_error": "On metals with no moment on V to Ni or in an f shell in our tests, it told rightly whether a magnet has a net moment or is an antiferromagnet in 4 of 7, gave moments to 7 of 18 that have no magnetic order, and made weak magnets' moments several times too large. Its competing phases and elements may have used any of our builds. Put on one zero, their energies agreed within 0.13 meV per atom in nine of ten, but about one magnetic run in fifty ended in another state."}, "notes": ["The moments are spins alone, and a site's is that within a sphere whose radius is about 0.4 of its atom's shortest bond.", "A label such as Ti1 counts that element's sites, in the structure's order.", "r²SCAN can give a metal moments that are too large, or that the real one lacks, and can choose the wrong order."], "caution": "Some of these results are doubtful; see the notes after them.", "values": {"magnetic_order": "antiferromagnetic", "kind_of_order_is_decided_in_this_method": true, "net_moment_μB_per_formula_unit": 0.0, "site_moments_μB": {"Ti1": [0.63, -0.63, 0.54, -0.54]}, "list_of_orders": [{"order": "the ground state's order (spins opposed in all of the Ti1–Ti1 pairs at 3.26 Å and 2/3 at 3.79 Å)", "energy_meV_per_magnetic_atom": -19.2}, {"order": "spins opposed in all of the Ti1–Ti1 pairs at 3.26 Å and none at 3.79 Å (0.3 μB on Ti)", "energy_meV_per_magnetic_atom": -6.8}, {"order": "no moments", "energy_meV_per_magnetic_atom": 0}]}, "structure": {"cell": {"a": 7.191, "c": 3.306}, "sites": [["Ti", "3f", 0.4082, 0, 0], ["Ti", "3g", 0.7321, 0, 0.5], ["Pd", "1a", 0, 0, 0], ["Ge", "2d", "1/3", "2/3", 0.5]], "relaxed_in": "r²SCAN", "starting_structure": "a guess, made by putting other elements into a structure that a learned potential had relaxed, and scaling its cell"}, "ground_state": {"method": "r²SCAN", "program": "dft", "energy_above_hull_meV_per_atom": 69}, "notes_on_the_results": {"notes": ["By their coarse meshes of k-points, the list's energies can be several meV off.", "Spins are opposed in all of the Ti1–Ti1 pairs at 3.31 Å and in 2/3 at 3.77 Å.", "This is the lowest state found from 11 collinear starts. The list's distances and energies, per magnetic atom, are from rougher runs with fewer k-points, on the structure relaxed from parallel spins. With the two compared states relaxed and with the full k-points, this state lies 22 meV per magnetic atom below the state without moments. The atoms that count as magnetic here are half of the Ti."]}}